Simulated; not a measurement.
{"material": "Fm-3m Pb(111) on Fm-3m SnF₃(111)", "family": "metals on semiconductors and insulators", "design": {"substrate": "SnF3", "film": "Pb", "fit": 1}, "method": "One abrupt interface between two stoichiometric slabs in vacuum, at 0 K, with the film strained to the substrate. Indices are on the axes of each space group's standard setting. Each crystal was relaxed beforehand in r²SCAN+rVV10 in VASP. The learned potential PET-MAD ranked its faces and endings, and with D3 chose the arrangement, and but for magnetic metals and some other magnets set the film's thinning and inner displacements and each slab's far face, which DFT holds as they are. r²SCAN+rVV10 in our DFT code (PAW, 480 eV, dipole correction) relaxed up to 6 Å on each side of the interface, and the same atoms of each slab alone, for up to three pairs of endings. The values are those of the pair with the highest work of separation less the cost of its two cuts, which is the potential's less what the bare slabs gain in DFT. Band edges are those of the unstrained bulk crystals in HSE06, plus any spin–orbit shift from r²SCAN in VASP, lined up by the atoms' potentials in each slab's middle, and followed to the interface along any field there.", "check_against_measurements": {"summary": "The barriers were compared with published measurements on 249 pairs, whatever face was measured and with a pair's two barriers related by its measured gap, and were 0.45 eV off for electrons and 0.53 for holes (root mean square), with the largest misses on wide gaps. Their differences between two substrates under one metal beat predicting none, though for electrons only narrowly without the gaps of over 5 eV, but those between two metals on one substrate didn't: they were 0.44 eV off against 0.38, though 70% of those measured at 0.2 eV or more had the right sign. The works were compared with those of 62 pairs, mostly from liquid drops on ceramics or glass and then raised by 28% (the median by which the solid metals' calculated surface energies exceed their liquids' measured surface tensions), and were 0.76 J/m² too high on average, most of all on nitrides, SiC and diamond, and their differences were worse than predicting none (1.04 against 0.54 J/m²). The dipole is unchecked. Where two metals' barriers were calculated to differ by 0.65 eV or more, the measured difference was typically a third of that, so a ranking of metals is the calculation's, and may not hold in real contacts. The 25 electron barriers that were calculated at 0.6 eV or less, with 1.5 eV or more for holes, were 0.5 eV too low on average. About a fifth of the library was added after this comparison: most of its magnets, ordered alloys and semimetals, every crystal of over 24 atoms, and those with Pr, Nd or a noble gas. Eleven electron barriers with those metals, seven of them Cr's, were then 0.77 eV off, or 0.43 without Cr on BN, which was 2.2 eV too low. Three more were stopped unfinished.", "properties": {"electron barrier": {"bar": "missed, with an error in a change of substrate of 0.63 eV, against a bar of 0.40 and 1.31 for predicting no change", "least_change_taken_as_resolved": "0.65 eV"}, "hole barrier": {"bar": "missed, with an error in a change of substrate of 0.80 eV, against a bar of 0.40 and 1.71 for predicting no change", "least_change_taken_as_resolved": "0.8 eV"}}, "failed": {"a barrier's change between two metals on one substrate": "an error of 0.44 eV, against a bar of 0.40 and 0.38 for predicting no change", "work of separation": "an error in a change of 1.04 J/m², against a bar of 0.45 and 0.54 for predicting no change"}}, "known_limit": "Against measurements of liquid metals on crystals with a gap, this method's works of separation did worse than predicting no change. They are those of ideal, clean faces, and can be many times the measured ones, above all on diamond, SiC and nitrides. Our DFT code often warns that a k-mesh, which is shifted off Γ, lacks the crystal's symmetry. For 107 bulk crystals with that warning, the HSE06 gaps were within 0.1 eV of VASP's. Its effect on the slabs is untested.", "warnings": ["Nothing tests how far the two crystals would react in time, or whether this interface could be grown. Other faces, endings or oxygen contents can give very different values."], "caution": "Some of these results are doubtful; see the notes after them.", "substrate": {"formula": "SnF3", "space_group": "Fm-3m", "lattice_lengths_A": [8.683, 8.683, 8.683], "face": "(111)", "cells_in_the_ending": 2, "outer_planes_before_relaxing": "Sn, F₆ at 1.4 Å, Sn₂ at 2.5 Å", "on_the_relaxed_bare_face": "each element's outermost atom lies at a depth of 0.0 Å for F and 0.2 Å for Sn", "hse06_gap_eV": 3.97, "r2scan_rvv10_gap_without_spin_orbit_coupling_eV": 3.2, "spin_orbit_coupling_included": true, "bare_ionisation_energy_eV": 7.57, "bare_electron_affinity_eV": 3.6}, "film": {"formula": "Pb", "space_group": "Fm-3m", "lattice_lengths_A": [4.963, 4.963, 4.963], "face": "(111)", "cells_in_the_ending": 1, "outer_planes_before_relaxing": "Pb, Pb at 2.9 Å", "note": "The lattice lengths are the unstrained crystal's, and the bare levels the strained film's.", "bare_work_function_eV": 3.64}, "fit": "6 cells of Pb(111) on 2 of SnF₃(111), with [1-21] along [1-10], in 65.3 Å² and 94 atoms; the film is strained by +1.0% and +1.0% in the plane and −1.0% along its normal", "values": {"electron_barrier_eV": 1.04, "hole_barrier_eV": 2.93, "work_of_separation_J_per_m2": 0.32, "shortest_distance_across_A": 2.64, "interface_dipole_eV": -1.01}, "standard_errors": {}, "definitions": {"electron_barrier_eV": "The substrate's conduction edge less the Fermi level.", "hole_barrier_eV": "The Fermi level less the substrate's valence edge.", "work_of_separation_J_per_m2": "The energy to part the interface into two relaxed slabs, with the film still strained.", "shortest_distance_across_A": "The shortest distance between an atom of the substrate and one of the film.", "interface_dipole_eV": "How far joining raises the film's levels against the substrate's, from where a common vacuum level puts them."}, "search": ["the learned potential PET-MAD, with D3's dispersion, relaxed 32 placings, and has a work of separation of 0.32 J/m² for this one", "SnF₃(111) is made neutral by a partly filled outer plane, and ends, before relaxing and in 2 cells of its face, in Sn, F₆ at 1.4 Å, Sn₂ at 2.5 Å"], "other_endings": [], "bonding": "shortest distance across 2.64 Å (Pb–F, the film's atom first); contacts within 1.17 times their covalent radii and 0.7 Å of both atoms' shortest: Pb–Sn 4.6 per nm² at 3.21–3.27 Å", "structure": {"cell_A": [[-3.07, 5.317, 0.0], [-9.209, -5.317, 0.0], [0.0, 0.0, 44.8]], "symbols": "Sn F F F F F F Sn Sn F F F F F F Sn Sn F F F F F F Sn Sn F F F F F F Sn Sn F F F F F F Sn Sn F F F F F F Sn Sn F F F F F F Sn Sn F F F F F F Sn Pb Pb Pb Pb Pb Pb Pb Pb Pb Pb Pb Pb Pb Pb Pb Pb Pb Pb Pb Pb Pb Pb Pb Pb Pb Pb Pb Pb Pb Pb", "substrate_atoms": 64, "positions_from_the_learned_potential_A": [[-9.88, 1.34, 6.86], [-8.13, 0.2, 7.62], [-6.34, -2.02, 7.82], [-10.35, 1.04, 8.94], [-9.32, -3.76, 7.46], [-11.1, -0.73, 7.26], [-5.46, 0.43, 6.77], [-9.12, -5.26, 8.74], [-6.27, -0.08, 8.42], [-4.55, -0.47, 9.34], [-6.36, 1.78, 9.13], [-1.62, -0.86, 8.59], [-2.33, 4.03, 10.0], [-9.74, -4.17, 10.24], [-7.16, -0.66, 10.06], [-3.07, -1.72, 10.58], [-9.26, -1.84, 10.72], [-4.47, 2.58, 12.05], [-3.07, 0.15, 12.05], [-7.81, 2.58, 12.05], [-7.54, -2.74, 12.05], [-9.21, 0.15, 12.05], [-1.67, 2.58, 12.05], [-9.21, 1.77, 13.2], [-3.07, 1.77, 13.2], [-1.67, 0.96, 14.34], [-3.07, 3.39, 14.34], [-7.54, -4.35, 14.34], [-7.81, 0.96, 14.34], [-6.14, -1.93, 14.34], [-4.47, 0.96, 14.34], [-0.0, 0.0, 15.7], [-6.14, -0.0, 15.7], [-10.61, -0.96, 17.06], [-9.21, -3.39, 17.06], [-1.67, -0.96, 17.06], [-4.47, -0.96, 17.06], [-6.14, 1.93, 17.06], [-7.81, -0.96, 17.06], [-6.14, 3.54, 18.21], [-9.21, -1.77, 18.21], [-7.81, -2.58, 19.35], [-9.21, -0.15, 19.35], [-7.54, 2.74, 19.35], [-4.74, 2.74, 19.35], [-3.07, -0.15, 19.35], [-10.61, -2.58, 19.35], [-6.09, -3.48, 20.65], [-3.06, 1.67, 20.68], [-6.87, 1.46, 21.54], [-6.09, -1.16, 21.11], [-11.27, 0.14, 21.01], [-1.68, -0.03, 21.62], [-2.65, 3.7, 23.05], [-4.35, 0.56, 22.37], [-9.24, -5.02, 22.63], [-6.22, 0.01, 22.71], [-5.8, -1.51, 23.86], [-6.4, 1.16, 24.28], [-1.03, 0.58, 24.28], [-10.58, 0.54, 23.67], [-9.4, -3.02, 22.34], [-8.2, -0.53, 22.85], [-9.7, -1.52, 24.09], [-6.44, -3.41, 38.03], [-8.5, 0.13, 35.31], [-10.54, 0.13, 32.41], [-6.41, -3.39, 29.55], [-8.42, 0.16, 26.87], [-0.31, 0.13, 38.03], [-2.36, 3.67, 35.31], [-4.4, 3.67, 32.41], [-0.34, 0.14, 29.57], [-2.44, 3.64, 26.94], [-9.51, -1.64, 38.03], [-8.5, -3.42, 35.31], [-1.33, 1.9, 32.41], [-9.51, -1.63, 29.54], [-8.4, -3.46, 26.88], [-3.38, -1.64, 38.03], [-5.43, 1.9, 35.31], [-7.47, 1.9, 32.41], [-3.39, -1.67, 29.54], [-5.45, 1.9, 26.71], [-3.38, 1.9, 38.03], [-2.36, 0.13, 35.31], [-4.4, 0.13, 32.41], [-3.41, 1.88, 29.58], [-2.38, 0.12, 26.79], [-6.44, 0.13, 38.03], [-5.43, -1.65, 35.31], [-7.47, -1.65, 32.41], [-6.41, 0.12, 29.53], [-5.4, -1.64, 26.59]], "relaxed_positions_A": [[-9.88, 1.34, 6.86], [-8.13, 0.2, 7.62], [-6.34, -2.02, 7.82], [-10.35, 1.04, 8.94], [-9.32, -3.76, 7.46], [-11.1, -0.73, 7.26], [-5.46, 0.43, 6.77], [-9.12, -5.26, 8.74], [-6.27, -0.08, 8.42], [-4.55, -0.47, 9.34], [-6.36, 1.78, 9.13], [-1.62, -0.86, 8.59], [-2.33, 4.03, 10.0], [-9.74, -4.17, 10.24], [-7.16, -0.66, 10.06], [-3.07, -1.72, 10.58], [-9.26, -1.84, 10.72], [-4.47, 2.58, 12.05], [-3.07, 0.15, 12.05], [-7.81, 2.58, 12.05], [-7.54, -2.74, 12.05], [-9.21, 0.15, 12.05], [-1.67, 2.58, 12.05], [-9.21, 1.77, 13.2], [-3.07, 1.77, 13.2], [-1.67, 0.96, 14.34], [-3.07, 3.39, 14.34], [-7.54, -4.35, 14.34], [-7.81, 0.96, 14.34], [-6.14, -1.93, 14.34], [-4.47, 0.96, 14.34], [0.0, 0.0, 15.7], [-6.14, 0.0, 15.7], [-10.61, -0.96, 17.06], [-9.21, -3.39, 17.06], [-1.67, -0.96, 17.06], [-4.47, -0.96, 17.06], [-6.14, 1.93, 17.06], [-7.81, -0.96, 17.06], [-6.14, 3.54, 18.21], [-9.21, -1.77, 18.21], [-7.81, -2.58, 19.35], [-9.21, -0.15, 19.35], [-7.54, 2.74, 19.35], [-4.74, 2.74, 19.35], [-3.07, -0.15, 19.35], [-10.61, -2.58, 19.35], [-6.12, -3.51, 20.66], [-3.04, 1.68, 20.73], [-6.94, 1.36, 21.51], [-6.11, -1.24, 21.13], [-11.24, 0.22, 20.97], [-1.67, 0.09, 21.58], [-2.81, 3.58, 22.81], [-4.35, 0.55, 22.27], [-9.2, -5.11, 22.62], [-6.21, -0.03, 22.69], [-5.63, -1.5, 23.86], [-6.33, 1.19, 24.21], [-1.02, 0.34, 24.27], [-10.54, 0.37, 23.64], [-9.28, -3.1, 22.52], [-8.13, -0.61, 22.96], [-9.53, -1.63, 24.37], [-6.48, -3.37, 37.82], [-8.54, 0.16, 35.1], [-10.58, 0.17, 32.2], [-6.48, -3.38, 29.39], [-8.42, 0.21, 26.76], [-0.35, 0.17, 37.82], [-2.4, 3.71, 35.1], [-4.44, 3.71, 32.2], [-0.36, 0.15, 29.38], [-2.56, 3.64, 26.74], [-9.55, -1.6, 37.82], [-8.54, -3.38, 35.1], [-1.37, 1.94, 32.2], [-9.5, -1.71, 29.3], [-8.36, -3.59, 26.69], [-3.42, -1.6, 37.82], [-5.47, 1.94, 35.1], [-7.51, 1.94, 32.2], [-3.46, -1.58, 29.42], [-5.44, 1.82, 26.62], [-3.42, 1.94, 37.82], [-2.4, 0.16, 35.1], [-4.44, 0.17, 32.2], [-3.42, 1.9, 29.43], [-2.42, 0.02, 26.64], [-6.48, 0.17, 37.82], [-5.47, -1.61, 35.1], [-7.51, -1.61, 32.2], [-6.45, 0.15, 29.42], [-5.36, -1.7, 26.53]], "largest_force_eV_per_A": 0.118}, "notes_on_the_results": {"warnings": ["SnF₃'s bare levels, and so the dipole, are those of its partly filled plane, and may be far from a real surface's. So may the line-up, where the crystals hardly bond.", "The joined cell has rearranged, moving an atom of F in SnF₃ by 1.9 Å, and another search could end elsewhere.", "Alone, the slab of SnF₃ has rearranged, moving an atom of F by 2.2 Å. Its bare levels are that slab's, and the work is measured against it."]}, "run_times": ["structure search with the learned potential PET-MAD and D3 (94 atoms): 422 s on 16 vCPUs (AMD EPYC).", "r²SCAN+rVV10 potentials and edges of a bulk crystal in our DFT code (8 atoms): 5 s on 16 vCPUs (AMD EPYC).", "HSE06 band edges of a bulk crystal in our DFT code (8 atoms): 7 s on 16 vCPUs (AMD EPYC).", "r²SCAN+rVV10 relaxation of a slab in our DFT code, 3 runs (30 to 94 atoms): 44 to 1,518 s each on 16 vCPUs (AMD EPYC, Intel Xeon).", "r²SCAN+rVV10 single point of a slab in our DFT code, 3 runs (30 to 94 atoms): 32 to 577 s each on 16 vCPUs (Intel Xeon)."]}